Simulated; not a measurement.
{"material": "amorphous Y₄₃Si₃₈Al₁₉ oxynitride with 10% N", "family": "silicate, aluminate and oxynitride glasses", "design": {"Al": 19, "Mg": 0, "Sr": 0, "La": 0, "Y": 43, "Sc": 0, "Ta": 0, "Ti": 0, "nitrogen": 10}, "nominal_atomic_percent": {"Y": 16.48, "Si": 14.56, "Al": 7.28, "O": 55.51, "N": 6.17}, "method": "One small cell of this glass, which a learned potential quenched from the melt. r²SCAN in the DFT code relaxed the atoms without spin, in a cell whose volume the potential had set, and HSE06 was run on the result. A gap lies between a cell's highest filled and lowest empty levels at Γ, so tail and defect states count. The formation energy is from the elements' crystals and O₂ and N₂ molecules, with no correction. The quench is many orders of magnitude faster than any real melt's, and the glass has no hydrogen or pores, so a deposited film may be denser or lighter. This composition may crystallise, unmix or lose nitrogen when it is really melted.", "check_against_measurements": "None of these values has been checked against measurements.", "atoms_in_the_cell": {"Al": 6, "N": 5, "O": 45, "Si": 12, "Y": 13}, "shows_crystalline_order": false, "formation_energy_ev_per_atom": -3.127, "r2scan_gap_ev": 4.143, "hse06_gap_ev": 5.017, "relaxation": {"converged": true, "steps": 8, "energy_change_ev": -0.097, "largest_force_left_ev_per_angstrom": 0.036}, "structure_from_the_learned_potential": {"cubic_cell_side_angstrom": 10.2, "positions_angstrom": {"Al": [[8.146, 3.364, 8.391], [3.952, 5.466, 2.621], [6.27, 5.339, 7.006], [3.584, 1.279, 5.584], [4.241, 2.681, 8.417], [2.215, 1.219, 0.409]], "N": [[5.541, 8.132, 0.866], [3.61, 7.413, 2.725], [7.301, 5.081, 8.579], [6.117, 1.521, 1.701], [7.233, 7.976, 8.817]], "O": [[8.025, 6.172, 0.725], [2.274, 4.882, 2.92], [3.996, 5.459, 0.784], [7.613, 2.284, 7.06], [0.604, 0.913, 9.966], [9.007, 8.626, 3.531], [0.806, 10.08, 3.09], [9.828, 3.681, 7.98], [5.6, 2.82, 9.541], [6.325, 2.096, 4.15], [4.748, 4.341, 7.338], [9.552, 6.94, 8.984], [4.179, 1.556, 7.171], [9.654, 2.407, 3.37], [0.409, 4.095, 5.349], [1.894, 6.191, 9.409], [10.107, 4.473, 0.904], [0.634, 5.991, 6.979], [8.81, 10.18, 1.486], [9.238, 0.103, 7.445], [2.984, 2.517, 9.639], [8.324, 7.824, 6.133], [3.973, 9.7, 5.373], [7.837, 4.057, 2.148], [8.387, 0.767, 5.141], [5.832, 6.094, 2.75], [6.716, 9.787, 6.841], [0.378, 8.262, 1.121], [2.2, 4.009, 7.37], [9.383, 5.918, 3.168], [4.782, 3.771, 2.557], [1.667, 2.4, 1.634], [4.447, 8.477, 8.719], [5.856, 7.115, 6.651], [7.954, 2.277, 9.855], [7.195, 5.002, 5.541], [1.793, 1.033, 5.296], [3.876, 1.421, 3.531], [6.167, 8.517, 3.541], [6.318, 0.16, 9.533], [2.946, 9.945, 1.015], [1.664, 8.182, 5.031], [3.423, 3.23, 5.213], [1.357, 8.368, 8.095], [3.214, 5.887, 5.742]], "Si": [[5.201, 2.247, 2.958], [0.646, 4.326, 6.94], [7.911, 0.71, 6.715], [3.43, 4.388, 6.315], [6.444, 1.598, 0.075], [9.919, 9.186, 2.267], [5.297, 7.658, 2.428], [7.07, 8.192, 7.08], [8.006, 6.478, 9.277], [5.834, 8.776, 9.583], [0.864, 6.844, 8.365], [8.947, 5.197, 1.768]], "Y": [[1.617, 2.696, 3.803], [2.922, 9.51, 3.4], [7.298, 0.16, 3.235], [9.606, 2.185, 1.25], [2.114, 4.326, 0.505], [6.081, 4.638, 0.831], [8.148, 3.192, 4.682], [3.171, 7.842, 0.357], [9.759, 9.391, 9.408], [3.527, 8.1, 6.624], [7.603, 6.856, 4.28], [0.169, 9.74, 5.387], [1.271, 6.186, 4.372]]}}, "structure_relaxed_by_dft": {"cubic_cell_side_angstrom": 10.2, "positions_angstrom": {"Al": [[8.147, 3.34, 8.385], [3.954, 5.483, 2.617], [6.279, 5.329, 6.991], [3.6, 1.284, 5.597], [4.238, 2.675, 8.419], [2.229, 1.23, 0.398]], "N": [[5.498, 8.16, 0.873], [3.589, 7.423, 2.719], [7.312, 5.066, 8.558], [6.12, 1.542, 1.689], [7.239, 7.958, 8.819]], "O": [[7.994, 6.13, 0.73], [2.277, 4.878, 2.907], [4.016, 5.442, 0.782], [7.577, 2.269, 7.065], [0.617, 0.919, 9.958], [8.986, 8.623, 3.52], [0.779, 10.077, 3.1], [9.811, 3.684, 7.925], [5.602, 2.807, 9.53], [6.293, 2.074, 4.152], [4.747, 4.339, 7.328], [9.552, 6.91, 9.013], [4.161, 1.527, 7.205], [9.665, 2.393, 3.387], [0.448, 4.144, 5.33], [1.888, 6.179, 9.426], [10.083, 4.459, 0.926], [0.664, 6.012, 6.994], [8.807, 10.185, 1.489], [9.214, 0.106, 7.439], [2.991, 2.554, 9.651], [8.337, 7.803, 6.137], [4.024, 9.72, 5.35], [7.824, 4.083, 2.241], [8.361, 0.766, 5.136], [5.816, 6.108, 2.755], [6.706, 9.76, 6.837], [0.373, 8.283, 1.122], [2.204, 3.995, 7.353], [9.41, 5.942, 3.161], [4.775, 3.772, 2.573], [1.653, 2.4, 1.63], [4.469, 8.511, 8.704], [5.869, 7.113, 6.638], [7.967, 2.278, 9.859], [7.189, 4.998, 5.519], [1.817, 1.012, 5.28], [3.864, 1.42, 3.492], [6.159, 8.505, 3.542], [6.346, 0.154, 9.535], [2.943, 9.965, 1.02], [1.691, 8.201, 5.072], [3.445, 3.215, 5.215], [1.328, 8.375, 8.159], [3.231, 5.876, 5.706]], "Si": [[5.189, 2.246, 2.949], [0.66, 4.348, 6.929], [7.891, 0.7, 6.707], [3.433, 4.386, 6.307], [6.454, 1.596, 0.061], [9.906, 9.187, 2.268], [5.275, 7.663, 2.433], [7.088, 8.18, 7.081], [8.005, 6.452, 9.284], [5.848, 8.772, 9.588], [0.858, 6.843, 8.393], [8.941, 5.187, 1.796]], "Y": [[1.626, 2.696, 3.803], [2.903, 9.538, 3.384], [7.277, 0.141, 3.223], [9.631, 2.172, 1.262], [2.117, 4.336, 0.53], [6.071, 4.597, 0.86], [8.119, 3.167, 4.647], [3.155, 7.891, 0.34], [9.759, 9.41, 9.416], [3.581, 8.137, 6.596], [7.598, 6.85, 4.275], [0.174, 9.754, 5.381], [1.309, 6.204, 4.369]]}}, "run_times": ["a learned potential's quench at 7 K/ps in LAMMPS, 4 melts to a run, 4 runs (397 to 402 atoms): 4,214 to 4,587 s each on 4 vCPUs (AMD EPYC).", "a learned potential's quench of 6 small cells in LAMMPS (81 atoms): 195 s on 4 vCPUs (AMD EPYC).", "r²SCAN relaxation, 6 runs (78 to 81 atoms): 33 to 79 s each on 16 vCPUs (Intel Xeon).", "r²SCAN single point, 6 runs (78 to 81 atoms): 9 to 16 s each on 16 vCPUs (Intel Xeon).", "HSE06 single point, 6 runs (78 to 81 atoms): 19 to 38 s each on 16 vCPUs (Intel Xeon)."]}